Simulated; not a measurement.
{"series": "added O, on bare TiN(100)", "what_changes": "the coverage", "about": "These values are gathered from the members' own records, and the series may have further members that aren't given here. A pair of members is compared in the methods that have both. The methods disagree on it if two put it in opposite orders, each by more than any stated margin, and it's otherwise too close to tell if one is within that margin. Signs are counted likewise. A percentage is null where the mean size is within the margin. Agreement between methods doesn't show that they're right.", "quantities": [{"quantity": "the mean energy of 1/2 O₂(g) → O(surface), in eV", "methods_and_checks": ["r²SCAN+rVV10, on the lowest structures that a search on learned potentials and DFT's relaxations found. A mean or a change counts from the starting surface. RPBE and rev-vdW-DF2 are single points on the r²SCAN+rVV10 structures and lattice, and of those only rev-vdW-DF2 has dispersion. The cell keeps the untreated lattice, so a modified layer can be strained. Energies have no zero-point, thermal or spin–orbit terms, and none is a barrier. These values haven't been checked against measurements."], "members": [{"member": "1.4 per nm², or 1/8 for each (1×1) cell of the unreconstructed face", "note": "Back bonds broken in the cell: 1. Added atoms that lie beneath a neighbour: 0.", "r²SCAN+rVV10": -3.27, "RPBE": -2.9, "rev-vdW-DF2": -3.02}, {"member": "2.8 per nm², or 1/4 for each (1×1) cell of the unreconstructed face", "note": "Back bonds broken in the cell: 2. Added atoms that lie beneath a neighbour: 0.", "r²SCAN+rVV10": -3.12, "RPBE": -2.75, "rev-vdW-DF2": -2.89}, {"member": "5.6 per nm², or 1/2 for each (1×1) cell of the unreconstructed face", "note": "Back bonds broken in the cell: 12. Added atoms that lie beneath a neighbour: 0. Atoms other than H, N, O, S and halogens that lie over 1.2 Å from the starting places that they best match: 4 Ti (up to 1.9 Å).", "r²SCAN+rVV10": -3.48, "RPBE": -2.93, "rev-vdW-DF2": -3.13}, {"member": "8.4 per nm², or 3/4 for each (1×1) cell of the unreconstructed face", "note": "Back bonds broken in the cell: 13. Added atoms that lie beneath a neighbour: 0. Atoms other than H, N, O, S and halogens that lie over 1.2 Å from the starting places that they best match: 4 Ti (up to 2.8 Å; 1 lifted by over 1.5 Å, and at most 2.0). Its own record lists a doubt.", "r²SCAN+rVV10": -3.45, "RPBE": -2.91, "rev-vdW-DF2": -3.13}, {"member": "11.2 per nm², or 1 for each (1×1) cell of the unreconstructed face", "note": "Back bonds broken in the cell: 22. Added atoms that lie beneath a neighbour: 0. Atoms other than H, N, O, S and halogens that lie over 1.2 Å from the starting places that they best match: 6 Ti (up to 4.0 Å; 3 lifted by over 1.5 Å, and at most 4.0). New bonds among the surface's own atoms: 1 Ti–N. Its own record lists a doubt.", "r²SCAN+rVV10": -3.4, "RPBE": -2.84, "rev-vdW-DF2": -3.08}, {"member": "16.8 per nm², or 3/2 for each (1×1) cell of the unreconstructed face", "note": "Back bonds broken in the cell: 32. Added atoms that lie beneath a neighbour: 4. Atoms other than H, N, O, S and halogens that lie over 1.2 Å from the starting places that they best match: 6 Ti (up to 2.9 Å; 2 lifted by over 1.5 Å, and at most 2.0). New bonds among the surface's own atoms: 2 N–N. Formed, and still on the surface: 2 N₂. Its own record lists a doubt.", "r²SCAN+rVV10": -3.28, "RPBE": -2.88, "rev-vdW-DF2": -3.1}, {"member": "22.4 per nm², or 2 for each (1×1) cell of the unreconstructed face", "note": "Back bonds broken in the cell: 48. Added atoms that lie beneath a neighbour: 8. Atoms other than H, N, O, S and halogens that lie over 1.2 Å from the starting places that they best match: 8 Ti (up to 3.3 Å; 8 lifted by over 1.5 Å, and at most 3.0). With so many moved, another matching of the atoms could give far fewer broken and new bonds. New bonds among the surface's own atoms: 2 Ti–N and 4 N–N. Formed, and still on the surface: 4 N₂. Its own record lists a doubt.", "r²SCAN+rVV10": -3.02, "RPBE": -2.57, "rev-vdW-DF2": -2.87}], "agreement": {"margin": 0.03, "all methods": {"on_each_member's_sign": {"agree": 7, "disagree": 0}, "on_each_pair's_order": {"agree": 12, "disagree": 2, "too_close_to_tell": 7}}, "RPBE against r²SCAN+rVV10": {"on_each_member's_sign": {"agree": 7, "disagree": 0}, "on_each_pair's_order": {"agree": 14, "disagree": 2, "too_close_to_tell": 5}, "mean_difference": 0.463, "mean_absolute_difference_as_percent_of_the_mean_size": 14.1, "mean_absolute_difference_in_changes_between_members_as_percent_of_their_mean_size": 49.3}, "rev-vdW-DF2 against r²SCAN+rVV10": {"on_each_member's_sign": {"agree": 7, "disagree": 0}, "on_each_pair's_order": {"agree": 15, "disagree": 0, "too_close_to_tell": 6}, "mean_difference": 0.257, "mean_absolute_difference_as_percent_of_the_mean_size": 7.8, "mean_absolute_difference_in_changes_between_members_as_percent_of_their_mean_size": 44.7}}}, {"quantity": "the change of the work function, in eV", "methods_and_checks": ["r²SCAN+rVV10, on the lowest structures that a search on learned potentials and DFT's relaxations found. A mean or a change counts from the starting surface. RPBE and rev-vdW-DF2 are single points on the r²SCAN+rVV10 structures and lattice, and of those only rev-vdW-DF2 has dispersion. The cell keeps the untreated lattice, so a modified layer can be strained. Energies have no zero-point, thermal or spin–orbit terms, and none is a barrier. These values haven't been checked against measurements. A rebuilt layer's shift of levels depends on the structure that its search ended in, which all the methods share. In 76 such layers a second search moved it by a mean 22% (0.24 eV) in r²SCAN+rVV10, and by up to 2 eV, with a change of sign. It moved 78 plain overlayers' shifts by a mean 4%, and seven of those by 0.05 to 0.5 eV."], "members": [{"member": "1.4 per nm², or 1/8 for each (1×1) cell of the unreconstructed face", "r²SCAN+rVV10": 1.43, "RPBE": 1.41, "rev-vdW-DF2": 1.33}, {"member": "2.8 per nm², or 1/4 for each (1×1) cell of the unreconstructed face", "r²SCAN+rVV10": 2.7, "RPBE": 2.65, "rev-vdW-DF2": 2.51}, {"member": "5.6 per nm², or 1/2 for each (1×1) cell of the unreconstructed face", "r²SCAN+rVV10": 1.89, "RPBE": 1.86, "rev-vdW-DF2": 1.74}, {"member": "8.4 per nm², or 3/4 for each (1×1) cell of the unreconstructed face", "note": "Its own record lists a doubt.", "r²SCAN+rVV10": 2.59, "RPBE": 2.52, "rev-vdW-DF2": 2.39}, {"member": "11.2 per nm², or 1 for each (1×1) cell of the unreconstructed face", "note": "Its own record lists a doubt.", "r²SCAN+rVV10": 1.96, "RPBE": 1.93, "rev-vdW-DF2": 1.82}, {"member": "16.8 per nm², or 3/2 for each (1×1) cell of the unreconstructed face", "note": "Its own record lists a doubt.", "r²SCAN+rVV10": 1.75, "RPBE": 1.73, "rev-vdW-DF2": 1.56}, {"member": "22.4 per nm², or 2 for each (1×1) cell of the unreconstructed face", "note": "Its own record lists a doubt.", "r²SCAN+rVV10": 2.17, "RPBE": 2.11, "rev-vdW-DF2": 1.98}], "agreement": {"margin": 0.03, "all methods": {"on_each_member's_sign": {"agree": 7, "disagree": 0}, "on_each_pair's_order": {"agree": 21, "disagree": 0}}, "RPBE against r²SCAN+rVV10": {"on_each_member's_sign": {"agree": 7, "disagree": 0}, "on_each_pair's_order": {"agree": 21, "disagree": 0}, "mean_difference": -0.04, "mean_absolute_difference_as_percent_of_the_mean_size": 1.9, "mean_absolute_difference_in_changes_between_members_as_percent_of_their_mean_size": 4.3}, "rev-vdW-DF2 against r²SCAN+rVV10": {"on_each_member's_sign": {"agree": 7, "disagree": 0}, "on_each_pair's_order": {"agree": 21, "disagree": 0}, "mean_difference": -0.166, "mean_absolute_difference_as_percent_of_the_mean_size": 8.0, "mean_absolute_difference_in_changes_between_members_as_percent_of_their_mean_size": 7.6}}}, {"quantity": "the energy to take off TiO(g), in eV", "methods_and_checks": ["r²SCAN+rVV10. Each value is one local removal from the lowest structure that a search found, with ligands from within 5 Å. What stays behind was only relaxed, so a value is an upper bound, and can jump by several eV between members with the atom that was within reach and how well its hole heals. All the methods share those structures, so their agreement doesn't make such a jump a trend in etching. None has been checked against a measurement. RPBE and rev-vdW-DF2 are single points on the r²SCAN+rVV10 structures and lattice, and of those only rev-vdW-DF2 has dispersion. The cell keeps the untreated lattice, so a modified layer can be strained. Energies have no zero-point, thermal or spin–orbit terms, and none is a barrier."], "members": [{"member": "1.4 per nm², or 1/8 for each (1×1) cell of the unreconstructed face", "note": "Bonds cut: 4 Ti–N. It had 1 of its 1 ligand already.", "r²SCAN+rVV10": 7.24, "RPBE": 6.21, "rev-vdW-DF2": 7.2}, {"member": "2.8 per nm², or 1/4 for each (1×1) cell of the unreconstructed face", "note": "Bonds cut: 4 Ti–N. It had 1 of its 1 ligand already.", "r²SCAN+rVV10": 7.02, "RPBE": 5.98, "rev-vdW-DF2": 7.0}], "agreement": {"margin": 0.03, "all methods": {"on_each_member's_sign": {"agree": 2, "disagree": 0}, "on_each_pair's_order": {"agree": 1, "disagree": 0}}, "RPBE against r²SCAN+rVV10": {"on_each_member's_sign": {"agree": 2, "disagree": 0}, "on_each_pair's_order": {"agree": 1, "disagree": 0}, "mean_difference": -1.03, "mean_absolute_difference_as_percent_of_the_mean_size": 14.5, "mean_absolute_difference_in_changes_between_members_as_percent_of_their_mean_size": 4.5}, "rev-vdW-DF2 against r²SCAN+rVV10": {"on_each_member's_sign": {"agree": 2, "disagree": 0}, "on_each_pair's_order": {"agree": 1, "disagree": 0}, "mean_difference": -0.03, "mean_absolute_difference_as_percent_of_the_mean_size": 0.4, "mean_absolute_difference_in_changes_between_members_as_percent_of_their_mean_size": 9.1}}}, {"quantity": "the energy to take off NO(g), in eV", "methods_and_checks": ["r²SCAN+rVV10. Each value is one local removal from the lowest structure that a search found, with ligands from within 5 Å. What stays behind was only relaxed, so a value is an upper bound, and can jump by several eV between members with the atom that was within reach and how well its hole heals. All the methods share those structures, so their agreement doesn't make such a jump a trend in etching. None has been checked against a measurement. RPBE and rev-vdW-DF2 are single points on the r²SCAN+rVV10 structures and lattice, and of those only rev-vdW-DF2 has dispersion. The cell keeps the untreated lattice, so a modified layer can be strained. Energies have no zero-point, thermal or spin–orbit terms, and none is a barrier."], "members": [{"member": "1.4 per nm², or 1/8 for each (1×1) cell of the unreconstructed face", "note": "Bonds cut: 5 Ti–N and 1 Ti–O. It had none of its 1 ligand, and took 1 from other atoms.", "r²SCAN+rVV10": 7.5, "RPBE": 6.14, "rev-vdW-DF2": 6.92}, {"member": "2.8 per nm², or 1/4 for each (1×1) cell of the unreconstructed face", "note": "Bonds cut: 5 Ti–N and 1 Ti–O. It had none of its 1 ligand, and took 1 from other atoms. With the rest in its lowest known form it would be 5.15 eV in r²SCAN+rVV10.", "r²SCAN+rVV10": 7.28, "RPBE": 5.91, "rev-vdW-DF2": 6.73}, {"member": "5.6 per nm², or 1/2 for each (1×1) cell of the unreconstructed face", "note": "Bonds cut: 4 Ti–N and 2 Ti–O. It had none of its 1 ligand, and took 1 from other atoms.", "r²SCAN+rVV10": 6.56, "RPBE": 5.1, "rev-vdW-DF2": 5.56}, {"member": "8.4 per nm², or 3/4 for each (1×1) cell of the unreconstructed face", "note": "Bonds cut: 4 Ti–N and 2 Ti–O. It had none of its 1 ligand, and took 1 from other atoms. Its own record lists a doubt.", "r²SCAN+rVV10": 5.25, "RPBE": 4.1, "rev-vdW-DF2": 4.61}, {"member": "11.2 per nm², or 1 for each (1×1) cell of the unreconstructed face", "note": "Bonds cut: 3 Ti–N and 2 Ti–O. It had none of its 1 ligand, and took 1 from other atoms. With the rest in its lowest known form it would be 6.42 eV in r²SCAN+rVV10. Its own record lists a doubt.", "r²SCAN+rVV10": 7.39, "RPBE": 5.87, "rev-vdW-DF2": 6.66}, {"member": "16.8 per nm², or 3/2 for each (1×1) cell of the unreconstructed face", "note": "Bonds cut: 1 N–N and 2 Ti–O. It had none of its 1 ligand, and took 1 from other atoms. Its own record lists a doubt.", "r²SCAN+rVV10": 5.57, "RPBE": 5.05, "rev-vdW-DF2": 5.47}, {"member": "22.4 per nm², or 2 for each (1×1) cell of the unreconstructed face", "note": "Bonds cut: 3 Ti–O, 2 Ti–N and 1 N–N. It had none of its 1 ligand, and took 1 from other atoms. Its own record lists a doubt.", "r²SCAN+rVV10": 5.66, "RPBE": 4.52, "rev-vdW-DF2": 5.64}], "agreement": {"margin": 0.03, "all methods": {"on_each_member's_sign": {"agree": 7, "disagree": 0}, "on_each_pair's_order": {"agree": 18, "disagree": 3}}, "RPBE against r²SCAN+rVV10": {"on_each_member's_sign": {"agree": 7, "disagree": 0}, "on_each_pair's_order": {"agree": 19, "disagree": 2}, "mean_difference": -1.22, "mean_absolute_difference_as_percent_of_the_mean_size": 18.8, "mean_absolute_difference_in_changes_between_members_as_percent_of_their_mean_size": 32.1}, "rev-vdW-DF2 against r²SCAN+rVV10": {"on_each_member's_sign": {"agree": 7, "disagree": 0}, "on_each_pair's_order": {"agree": 19, "disagree": 2}, "mean_difference": -0.517, "mean_absolute_difference_as_percent_of_the_mean_size": 8.0, "mean_absolute_difference_in_changes_between_members_as_percent_of_their_mean_size": 35.7}}}, {"quantity": "the energy to take off TiO₂(g), in eV", "methods_and_checks": ["r²SCAN+rVV10. Each value is one local removal from the lowest structure that a search found, with ligands from within 5 Å. What stays behind was only relaxed, so a value is an upper bound, and can jump by several eV between members with the atom that was within reach and how well its hole heals. All the methods share those structures, so their agreement doesn't make such a jump a trend in etching. None has been checked against a measurement. RPBE and rev-vdW-DF2 are single points on the r²SCAN+rVV10 structures and lattice, and of those only rev-vdW-DF2 has dispersion. The cell keeps the untreated lattice, so a modified layer can be strained. Energies have no zero-point, thermal or spin–orbit terms, and none is a barrier."], "members": [{"member": "2.8 per nm², or 1/4 for each (1×1) cell of the unreconstructed face", "note": "Bonds cut: 5 Ti–N and 2 Ti–O. It had none of its 2 ligands, and took 2 from other atoms.", "r²SCAN+rVV10": 6.68, "RPBE": 5.17, "rev-vdW-DF2": 6.16}, {"member": "5.6 per nm², or 1/2 for each (1×1) cell of the unreconstructed face", "note": "Bonds cut: 2 Ti–N and 2 Ti–O. It had 2 of its 2 ligands already.", "r²SCAN+rVV10": 10.36, "RPBE": 8.47, "rev-vdW-DF2": 9.77}, {"member": "8.4 per nm², or 3/4 for each (1×1) cell of the unreconstructed face", "note": "Bonds cut: 5 Ti–N and 3 Ti–O. It had 1 of its 2 ligands, and took 1 from other atoms. Its own record lists a doubt.", "r²SCAN+rVV10": 7.91, "RPBE": 5.81, "rev-vdW-DF2": 7.22}, {"member": "11.2 per nm², or 1 for each (1×1) cell of the unreconstructed face", "note": "Bonds cut: 1 Ti–N and 6 Ti–O. It had 2 of its 2 ligands already. Its own record lists a doubt.", "r²SCAN+rVV10": 8.31, "RPBE": 5.59, "rev-vdW-DF2": 7.51}, {"member": "16.8 per nm², or 3/2 for each (1×1) cell of the unreconstructed face", "note": "Bonds cut: 4 Ti–O. It had 2 of its 2 ligands already. Its own record lists a doubt.", "r²SCAN+rVV10": 6.57, "RPBE": 4.72, "rev-vdW-DF2": 5.92}, {"member": "22.4 per nm², or 2 for each (1×1) cell of the unreconstructed face", "note": "Bonds cut: 6 Ti–O. It had 2 of its 2 ligands already. Its own record lists a doubt.", "r²SCAN+rVV10": 8.51, "RPBE": 5.29, "rev-vdW-DF2": 7.68}], "agreement": {"margin": 0.03, "all methods": {"on_each_member's_sign": {"agree": 6, "disagree": 0}, "on_each_pair's_order": {"agree": 12, "disagree": 3}}, "RPBE against r²SCAN+rVV10": {"on_each_member's_sign": {"agree": 6, "disagree": 0}, "on_each_pair's_order": {"agree": 12, "disagree": 3}, "mean_difference": -2.21, "mean_absolute_difference_as_percent_of_the_mean_size": 27.5, "mean_absolute_difference_in_changes_between_members_as_percent_of_their_mean_size": 45.8}, "rev-vdW-DF2 against r²SCAN+rVV10": {"on_each_member's_sign": {"agree": 6, "disagree": 0}, "on_each_pair's_order": {"agree": 15, "disagree": 0}, "mean_difference": -0.68, "mean_absolute_difference_as_percent_of_the_mean_size": 8.4, "mean_absolute_difference_in_changes_between_members_as_percent_of_their_mean_size": 8.9}}}, {"quantity": "the energy to take off Ti(g), in eV", "methods_and_checks": ["r²SCAN+rVV10. Each value is one local removal from the lowest structure that a search found, with ligands from within 5 Å. What stays behind was only relaxed, so a value is an upper bound, and can jump by several eV between members with the atom that was within reach and how well its hole heals. All the methods share those structures, so their agreement doesn't make such a jump a trend in etching. None has been checked against a measurement. RPBE and rev-vdW-DF2 are single points on the r²SCAN+rVV10 structures and lattice, and of those only rev-vdW-DF2 has dispersion. The cell keeps the untreated lattice, so a modified layer can be strained. Energies have no zero-point, thermal or spin–orbit terms, and none is a barrier."], "members": [{"member": "5.6 per nm², or 1/2 for each (1×1) cell of the unreconstructed face", "note": "Bonds cut: 2 Ti–O and 2 Ti–N.", "r²SCAN+rVV10": 11.77, "RPBE": 10.72, "rev-vdW-DF2": 12.06}, {"member": "8.4 per nm², or 3/4 for each (1×1) cell of the unreconstructed face", "note": "Bonds cut: 5 Ti–N and 1 Ti–O. Its own record lists a doubt.", "r²SCAN+rVV10": 10.41, "RPBE": 9.24, "rev-vdW-DF2": 10.82}, {"member": "11.2 per nm², or 1 for each (1×1) cell of the unreconstructed face", "note": "Bonds cut: 5 Ti–N and 1 Ti–O. Its own record lists a doubt.", "r²SCAN+rVV10": 10.7, "RPBE": 9.65, "rev-vdW-DF2": 11.18}, {"member": "16.8 per nm², or 3/2 for each (1×1) cell of the unreconstructed face", "note": "Bonds cut: 4 Ti–O. Its own record lists a doubt.", "r²SCAN+rVV10": 12.59, "RPBE": 11.18, "rev-vdW-DF2": 12.88}, {"member": "22.4 per nm², or 2 for each (1×1) cell of the unreconstructed face", "note": "Bonds cut: 5 Ti–O. Its own record lists a doubt.", "r²SCAN+rVV10": 10.06, "RPBE": 8.25, "rev-vdW-DF2": 10.23}], "agreement": {"margin": 0.03, "all methods": {"on_each_member's_sign": {"agree": 5, "disagree": 0}, "on_each_pair's_order": {"agree": 10, "disagree": 0}}, "RPBE against r²SCAN+rVV10": {"on_each_member's_sign": {"agree": 5, "disagree": 0}, "on_each_pair's_order": {"agree": 10, "disagree": 0}, "mean_difference": -1.3, "mean_absolute_difference_as_percent_of_the_mean_size": 11.7, "mean_absolute_difference_in_changes_between_members_as_percent_of_their_mean_size": 29.3}, "rev-vdW-DF2 against r²SCAN+rVV10": {"on_each_member's_sign": {"agree": 5, "disagree": 0}, "on_each_pair's_order": {"agree": 10, "disagree": 0}, "mean_difference": 0.328, "mean_absolute_difference_as_percent_of_the_mean_size": 3.0, "mean_absolute_difference_in_changes_between_members_as_percent_of_their_mean_size": 11.5}}}]}